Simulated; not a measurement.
{"property": "local vibrational modes of a defect", "host": "θ-Al₂O₃", "formula": "Al2O3", "defect": "a vacancy of Al paired with an interstitial H", "symbol": "v_Al–H_i", "charge": "0", "space_group_of_the_host": "C2/m", "series": ["Local modes of an interstitial H paired with another defect, in θ-Al₂O₃", "Local modes of v_Al–H_i in θ-Al₂O₃, by charge", "Local modes of v_Al–H_i(0) across hosts"], "method": "Every value is calculated by DFT, and not measured, in the plane-wave PAW program VASP 6.6.1, and is in the meta-GGA r²SCAN unless it's under another method's name. The cell has 100 sites, on the lattice of r²SCAN in our DFT code, with one mean-value k-point, a cutoff of 500 eV and the PAW files Al, H_GW and O_GW_new. Each run began with a rough one in PBEsol. The form and spin that it starts from were the lowest at this charge in HSE06, in a search of many sites, shapes and spins in our DFT code, on an earlier build, in which this charge is stable for some Fermi levels. That leaves out states whose carrier spreads into the host's bands. Such a search misses a lower form in about 4% of cases. r²SCAN relaxed that start, and moved the light atom (H#1) by ±0.02 Å along three axes. The other force constants began as the perfect supercell's in r²SCAN, with guessed springs for new bonds. Those that a local mode needs were then calculated, by further moves along it, until at least 95% of it lay along calculated moves. That analysis is by our own code. To compare methods, the screened hybrid HSE06 and the GGAs PBEsol and RPBE were each set to relax the defect in that cell, and to move it there along the highest of those modes, up to three (only the highest of a degenerate set), allowing for a small change in their shape. All keep that one lattice. Each method's own would change its values. A stretch's anharmonic levels solve Schrödinger's equation on r²SCAN's curve along that mode alone. That leaves out its coupling to bends, rotation and the neighbours' own motion, which matters most for H between two atoms or in a strong hydrogen bond. There is no dispersion term, spin–orbit coupling, temperature or zero-point expansion of the lattice.", "lab_check": "For modes of H, r²SCAN passed a check against 43 measured lines, mostly stretches, in Si, Ge, III–V and II–VI compounds and oxides. Taking the anharmonic fundamental where one is given, it was 3.3% off on average and 12% at worst, and its changes between defects in one host were 15% off, with the right sign in all 61 that were over 3%. Ten of those stretches have only a harmonic value, which was 5% too high on average. With the same anharmonic shifts, HSE06 was about 4% off (mostly too high), PBEsol 6% (mostly too low) and RPBE 3%. Over both H and heavier atoms, 45 isotope shifts were 4.6% off. Most of the measured lines were read in abstracts, reviews and tables, and no mode in a gap of the host's bands was among them.", "known_error": "In 95 defects in oxides, nitrides and other crystals with wide gaps, a cell of about twice this size changed local modes by 0.5% on average and 2.6% at most, but for one that relaxed otherwise. A 2×2×2 k-mesh changed those of about 120 defects by 0.2% on average and 3% at most. Harder PAW files at 950 eV changed 115 defects' modes by 0.5% on average and 7% at most. Moving every atom changed three defects' by at most 0.2%. A mode near a band's edge can count as local in one cell and not in another, and one can be missed if it's weakly localised, above all in a gap, or if it lies mostly on a displaced neighbour. Under 1,000 cm⁻¹ HSE06's values, which come from its forces, are now and then rough. ", "definitions": "A local mode here lies outside the perfect crystal's phonon bands (over 1% above their top, or in a gap and 2.5% clear of them), and has at least 30% of its kinetic energy on the light atoms and their neighbours. The defect's other atoms may have modes of their own, which are given apart, and only where they were calculated and lie over 2% above the bands. The point group is that of the atoms within about 3 Å of the defect, to 0.05 Å. Modes that it makes degenerate are given as one, at their mean, since the cell's shape and its k-points can split them, and can lower the point group too. Wavenumbers are harmonic unless they're called anharmonic, and are for each element's commonest isotope. Whether a mode shows in infrared absorption or Raman scattering isn't calculated. A light atom's force constants and own wavenumbers are with every other atom held, along its three principal axes, and aren't lines of a spectrum. Its quartiles are those of the wavenumbers among which its kinetic energy along that axis is shared once all atoms move. Inside the host's bands these are rough, since they rest mostly on the perfect crystal's force constants, and are no sharp lines. A small v is a vacancy.", "notes": ["PBEsol has no values, as its electrons didn't keep one state with a gap.", "RPBE has no values, as its electrons didn't keep one state with a gap."], "structure_in_r²SCAN": {"shape": "One Al lies between the sites, with 6 O at 1.82 to 1.97 Å. One H lies between the sites, with 1 O at 0.97 Å. A 4-fold site of Al is empty, 1.69 Å from the Al and 4.36 Å from the H. A 4-fold site of Al is empty, 1.80 Å from the Al and 0.90 Å from the H. The two empty sites are 3.49 Å apart. Those two atoms are 2.68 Å apart.", "point_group": "C1", "atoms_Å": {"H#1": "0.000 0.000 0.000", "O#2": "-0.322 -0.061 -0.909", "Al#3": "0.814 0.038 2.550", "O#4": "1.110 1.312 1.246", "O#5": "1.081 -1.488 1.384", "O#6": "0.495 -1.493 3.631", "O#7": "1.914 -0.065 5.895"}, "largest_force_left_eV/Å": 0.007}, "electrons_in_r²SCAN": {"net_spin_μB": 2, "moments_in_the_atoms'_spheres_μB": {"O#5": 0.38, "O#6": 0.4, "O#7": 0.73}, "least_gap_within_one_spin_at_the_k_point_eV": 0.39, "energies_of_other_net_spins_above_it_unrelaxed_eV": {"0 μB, with every electron paired (opposed spins weren't tried, and may lie lower)": 0.89, "4 μB": 6.4}}, "top_of_the_host's_phonon_bands_in_r²SCAN": "955 cm⁻¹, from the force constants of a perfect cell of 190 sites. Those lack the long-range field of the longest longitudinal optical waves, which may lie higher, or in a gap. Without that field a gap among the optical bands can also close, and a mode in it then isn't listed.", "local_modes": [{"r²SCAN_wavenumber_cm⁻¹": 3710, "degeneracy": 1, "lies": "288% above the host's phonon bands", "motion": "It mainly stretches O#2–H#1.", "shares_of_its_kinetic_energy": {"H#1": 0.94, "O#2": 0.06}, "moves_for_a_longest_of_1": {"H#1": "0.32 0.05 0.95", "O#2": "-0.02 0.00 -0.06"}, "changes_of_bonds_with_those_moves": {"H#1–O#2": 1.06}, "isotopes_in_r²SCAN": [{"change": "D in place of H at H#1", "wavenumber_cm⁻¹": 2700, "shift_cm⁻¹": -1009.8, "ratio_of_H's_to_D's": 1.374}, {"change": "¹⁸O in place of ¹⁶O at O#2", "wavenumber_cm⁻¹": 3698, "shift_cm⁻¹": -11.9}], "anharmonic_in_r²SCAN": {"fundamental_cm⁻¹": 3538, "change_from_the_harmonic_%": -4.7, "first_overtone_cm⁻¹": 6895, "fundamental_with_D_cm⁻¹": 2610, "ratio_of_H's_to_D's": 1.355, "change_in_O#2–H#1_in_Å_and_energy_in_eV": ["-0.249 2.941", "-0.125 0.507", "0.000 0.000", "0.125 0.281", "0.249 0.865", "0.374 1.516", "0.498 2.124"]}, "by_method_cm⁻¹": {"r²SCAN": 3710, "HSE06": 3778}, "methods'_range_as_%_of_their_mean": 1.8}], "light_atoms_in_r²SCAN": [{"atom": "H#1", "neighbours_Å": {"O#2": 0.966}, "nearest_N_O_or_F_that_it_faces": "O#4, at 2.12 Å from it and 2.93 Å from O#2, with an angle of 140° at the H", "principal_axes": [{"axis": "-0.32 -0.05 -0.95", "force_constant_eV/Å²": 48.1, "own_wavenumber_cm⁻¹": 3603, "quartiles_cm⁻¹": [3710, 3710, 3710]}, {"axis": "0.11 -0.99 0.01", "force_constant_eV/Å²": 3.04, "own_wavenumber_cm⁻¹": 906, "quartiles_cm⁻¹": [960, 960, 960]}, {"axis": "-0.94 -0.10 0.32", "force_constant_eV/Å²": 0.96, "own_wavenumber_cm⁻¹": 508, "quartiles_cm⁻¹": [370, 500, 620]}], "harmonic_zero_point_energy_saved_by_D_meV": 88}], "bonds_by_method_Å": {"H#1–O#2": {"r²SCAN": 0.966, "HSE06": 0.962}, "H#1···O#4": {"r²SCAN": 2.123, "HSE06": 2.12}}, "host_crystal": {"primitive_cell_Å": ["0.0000 2.9100 0.0000", "-1.3533 0.0000 5.4554", "5.9045 -1.4550 -0.0128"], "supercell_matrices": {"100 sites": [[-2, 1, 1], [-3, -1, -1], [0, -2, 0]]}}, "run_times": ["r²SCAN relaxation, force constants and local modes, in VASP, in the small cell (100 atoms): 8,464 s on 16 vCPUs (AMD EPYC).", "HSE06 relaxation and displacements, in VASP, in the small cell (100 atoms): 2,025 s on 32 vCPUs (Intel Xeon).", "PBEsol relaxation and displacements, in VASP, in the small cell (100 atoms): 1,432 s on 16 vCPUs (AMD EPYC).", "RPBE relaxation and displacements, in VASP, in the small cell (100 atoms): 1,645 s on 16 vCPUs (AMD EPYC).", "r²SCAN single point at another spin, in VASP, in the small cell, 2 runs (100 atoms): 214 to 347 s each on 16 vCPUs (AMD EPYC, Intel Xeon)."]}